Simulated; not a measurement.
{"formula": "La3AuSnS7", "space_group": "P6_3", "property": "Bader charges", "method": {"name": "r²SCAN, with Bader's analysis of the density", "program": "our DFT code", "known_error": "In our tests on over 100 crystals, our DFT code's and VASP's mean charges of an element differed by 0.01 e in the median, and by about 0.3 e at most, in perchlorates, where our DFT code's match a calculation with all the electrons."}, "notes": ["A Bader charge is not an oxidation state: in a salt it's usually smaller, and in an alloy it also counts how the atoms share the space.", "Our own script averages the atoms' charges, and gives any maximum of the density on a bond between two like atoms of a non-metal or metalloid to those atoms.", "The values leave out spin–orbit coupling.", "The remaining notes are on the crystal's structure and ground state.", "The gap in r²SCAN is typically 20 to 30% too narrow, by our tests."], "structure": {"cell": {"a": 10.453, "c": 6.091}, "sites": [["La", "6c", 0.1312, 0.3579, 0], ["Au", "2a", 0, 0, 0.0366], ["Sn", "2b", "1/3", "2/3", 0.4216], ["S", "2b", "1/3", "2/3", 0.8089], ["S", "6c", 0.0947, 0.5776, 0.2548], ["S", "6c", 0.0996, 0.2656, 0.523]], "relaxed_in": "r²SCAN", "starting_structure": "a guess, made by putting other elements into another crystal's structure, and relaxing or resizing it with learned potentials"}, "values": {"mean_charges_e": {"La": 1.95, "Au": -0.01, "Sn": 1.59, "S": -1.06}, "mean_basin_volumes_Å3": {"La": 20.9, "Au": 20.6, "Sn": 16.6, "S": 26.9}}, "ground_state": {"method": "r²SCAN", "program": "our DFT code", "energy_above_hull_meV_per_atom": 0, "magnetic_order": "none"}, "run_times": {"this_property": ["Our DFT code, r²SCAN single point with Bader charges (24 atoms, 96 k-points): 24 s on 16 vCPUs (AMD EPYC)."]}}